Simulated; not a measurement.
{"film": "amorphous InGaZnO₄", "defect": "one added F", "series": "Added F atoms in amorphous InGaZnO₄, from site to site", "method": "Plane-wave PAW DFT in our DFT code, at the one k-point (¼, ¼, ¼) and at the film's own fixed lattice. r²SCAN found the structures, with the middle of a smooth cutoff at 330 eV in the searches and then at 540 eV. HSE06, DD-PBE0 and HISS are single points at those structures, at 510 eV. DD-PBE0 has 1/ε∞ = 0.276 of exact exchange, by the film's calculated ε∞, and HISS is a double range-separated hybrid. An even number of electrons was relaxed without spin, and then tested for a lower magnetic state in r²SCAN, but not in the hybrids. \"HSE06, relaxed\" is no single point, but has each structure converged again in HSE06. At each charge DFT relaxed starting structures about the site. Where a first round of those gave a form of the wanted sort, with an even number of electrons, a learned potential proposed more. The lowest form of that sort was taken, which needn't be the lowest in the cell. Where hops were searched, it then settled, step by step, into any lower minimum that it reaches with its charge kept, either over less than 0.2 eV or, if that minimum is no hop away, by a way no higher than its lowest hop. The film wasn't annealed about it. Only the ion F⁻ was searched, between the film's atoms or in the place of an O that it pushes out. The first starts lay within about 3.5 Å of the chosen O, and were followed wherever they relaxed to. A hop moves the defect by over 1.5 Å, or changes which anions are bonded to each other. It keeps its charge all the way, and in r²SCAN has a barrier back of at least 0.15 eV. Ways on which the charge leaves for a band weren't aimed at, and don't count. A move of under 2.5 Å counts only if the ion both loses a metal and gains one. Changing places with an O was hardly searched. A hop may only cross the void that it's in, and leaving that can take several times as much, so the lowest doesn't show how mobile it is. A hop's barrier is r²SCAN's highest saddle over the start, with no zero-point energy or correction for images. Where it has several, those within 0.1 eV of that one were tested too, and some lower ones, as where its prefactor is large. Its rate adds the waiting time over any of them that lengthens the wait by a quarter or more in some method. An untested one may still be the slowest. A rate is along that one way, and counts no time in any minimum but the start. A hop's end may fall further. A single hop may be undone, so these aren't the activation energies of diffusion. Climbing-image nudged elastic bands (NEBs) ran towards the likeliest neighbouring minima. A saddle was sought at each hump, and any that converged was relaxed down both sides, until saddles, or NEBs with no hump, joined the two ends, or a few rounds had run. The lowest hops found are given, with each sort of end in turn. Rates are from harmonic transition-state theory with quantum modes and no thermal expansion, times Skodje and Truhlar's tunnelling factor for a parabolic barrier. A prefactor is one saddle's rate divided by exp(−barrier/kT), so it includes the zero-point energy, which the barrier leaves out. Every method's rate has r²SCAN's prefactor, in which any other mode within 15 cm⁻¹ of zero counts as 15. The modes are the whole cell's, at the lower cutoff. Structures and charges are r²SCAN's. A way that was still unjoined after a few rounds of NEBs was dropped, unless those put it under every joined hop, in which case more were run. In, Ga and Zn count as bonded to O, F or N within 2.65, 2.35 and 2.5 Å, and to Cl within 0.35 more. Two anions are bonded within 2.1 Å, or 2.3 with Cl. A metal's count of O leaves out an added O₂. Its bond to O is broken or made if it passes that length by 0.15 Å on both sides.", "film's_making": "The film is modelled by 8 cubic, periodic and stoichiometric cells of 168 atoms, with no surface and no hydrogen of their own. A learned potential cooled each from a melt, at 10 K/ps from 1,900 to 700 K, at no pressure. r²SCAN relaxed the cells to zero pressure, though a cube keeps a shear stress of about 1 GPa, and aged them: it put a vacancy (neutral, and +2) or a proton at each O, or a hydride beside each metal atom, relaxed, undid that and relaxed again, and kept any form that was over 0.04 eV lower with no O–O or metal–metal bond. A wider search can still find lower ones. A sputtered or ALD film isn't made so, and its structure may differ.", "known_errors": "At 14 sites of seven such defects in two compositions, r²SCAN's search was repeated with about twice the starts and paths. Two, of F and Cl in an O's place, found lower starts and hadn't ended. Of the others' 14 lowest barriers, eight stayed within 0.05 eV, and six fell, by 3 to 23%, so a lower hop is often missed. Converged again in cells four times as large, in r²SCAN at the lower cutoff, 13 barriers moved by 0.06 eV (root mean square; 4% of their mean), and one of them by about 20%. Another, which moves 26 atoms, didn't converge there. At the same structures, 94 r²SCAN barriers, none of them O₂'s, differed in VASP by 0.05 eV (root mean square; 4% of their mean), and the oxide ion's by 9%. Against the RPA at the same structures, 131 barriers of F, Cl, N₂ and the oxide ion differed by 8% in r²SCAN, 4% in HSE06, 5% in DD-PBE0 and 14% in HISS (root mean squares, over their mean of 1.3 eV). These defects' prefactors weren't tested, and nor was the harmonic approximation.", "lab_check": "We know of no measured barrier or rate that is surely this defect's, so these values are unchecked.", "cell": {"atoms": "In24 Ga24 Zn24 O96", "side_Å": 12.84, "film's_density_g/cm³": 5.84}, "site": "cell 5, site 102, an O that was chosen at random, apart from its cell's others", "charges": [{"charge": "−1", "start": {"it_is": "a fluoride ion", "its_anions": [{"atom": "F", "its_metals_(and_how_many_O_each_has)": "In at 2.10 Å (5 O), In at 2.23 Å (4 O)", "Bader_charge_e": -0.8}]}, "search": "21 relaxations at neighbouring places, 23 NEBs and 25 saddles, some of which may be the same", "hops": [{"hop": "F moves to another place", "its_move_Å": 4.48, "its_metals": {"kept": "none", "lost": "In2", "gained": "GaZn"}, "saddles_on_the_way": 2, "film's_change": {"furthest_move": "F by 4.48 Å", "move_over_0.5_Å": "1 F"}, "saddle": {"its_unstable_mode_moves_most": "F", "its_anions": [{"atom": "F", "its_metals_(and_how_many_O_each_has)": "Zn at 2.12 Å (3 O), Ga at 2.28 Å (4 O), In at 2.29 Å (5 O)", "Bader_charge_e": -0.81}], "atoms_within_3.5_Å_of_the_moving_F_xyz": "F 0.00 0.00 0.00; Zn 0.97 -1.77 -0.66; Ga -1.36 0.04 1.83; In 1.21 1.85 0.57; O 1.46 1.33 -1.43; O -1.25 -1.70 1.28; O -0.33 1.54 2.02; O -2.81 0.29 0.74; In -0.33 1.67 -2.38; O 2.54 -1.45 0.38; O 0.05 -2.05 -2.29; O 2.50 1.24 2.07"}, "end": {"it_is": "a fluoride ion", "its_anions": [{"atom": "F", "its_metals_(and_how_many_O_each_has)": "Ga at 1.96 Å (4 O), Zn at 2.14 Å (4 O)", "Bader_charge_e": -0.82}]}, "end_over_the_start_eV": {"r²SCAN": 0.7, "HSE06": 0.68, "DD-PBE0": 0.69, "HISS": 0.74, "HSE06, relaxed": 0.68}, "barrier_eV": {"r²SCAN": 1.18, "HSE06": 1.16, "DD-PBE0": 1.17, "HISS": 1.22, "HSE06, relaxed": 1.14}, "barrier's_range_across_methods": {"eV": 0.08, "percent_of_their_mean": 7}, "notes": ["It has no rates, as the start or the saddle has another imaginary mode, or the saddle none."]}, {"hop": "F moves to another place", "its_move_Å": 3.32, "its_metals": {"kept": "In", "lost": "In", "gained": "GaZn"}, "saddles_on_the_way": 1, "film's_change": {"furthest_move": "F by 3.32 Å", "move_over_0.5_Å": "1 F, 2 O, 1 In and 1 Ga", "bonds_broken": "3 In–O and 2 Zn–O", "bonds_made": "1 In–O and 2 Ga–O"}, "saddle": {"its_unstable_mode_moves_most": "F", "its_anions": [{"atom": "F", "its_metals_(and_how_many_O_each_has)": "Ga at 2.11 Å (4 O), Zn at 2.21 Å (4 O), In at 2.21 Å (4 O)", "Bader_charge_e": -0.81}], "atoms_within_3.5_Å_of_the_moving_F_xyz": "F 0.00 0.00 0.00; Ga -1.15 1.40 -1.08; Zn -0.22 -1.34 -1.74; In 0.66 1.56 1.42; O -1.93 -0.37 -1.36; O 0.34 2.39 -0.47; O 1.28 -2.13 -0.75; O 1.55 -0.17 2.09; Zn -2.23 -1.11 0.82; O -1.30 1.27 1.95; In 1.05 -2.06 1.39; O -0.95 -2.43 1.08; O 0.76 -0.19 -3.12; O -2.61 2.15 -0.15", "imaginary_wavenumber_cm⁻¹": 88}, "end": {"it_is": "a fluoride ion", "its_anions": [{"atom": "F", "its_metals_(and_how_many_O_each_has)": "Zn at 2.02 Å (3 O), In at 2.20 Å (4 O), Ga at 2.26 Å (4 O)", "Bader_charge_e": -0.81}]}, "end_over_the_start_eV": {"r²SCAN": 0.69, "HSE06": 0.71, "DD-PBE0": 0.72, "HISS": 0.8, "HSE06, relaxed": 0.72}, "barrier_eV": {"r²SCAN": 1.21, "HSE06": 1.18, "DD-PBE0": 1.18, "HISS": 1.2, "HSE06, relaxed": 1.19}, "barrier's_range_across_methods": {"eV": 0.03, "percent_of_their_mean": 2}, "zero-point_change_eV": 0.0, "rates": {"100 °C": {"prefactor_THz": 9.1, "log10_of_the_rate_per_second": {"r²SCAN": -3.4, "HSE06": -3.0, "DD-PBE0": -3.0, "HISS": -3.3, "HSE06, relaxed": -3.1}, "range_in_decades": 0.4}, "250 °C": {"prefactor_THz": 9.7, "log10_of_the_rate_per_second": {"r²SCAN": 1.4, "HSE06": 1.6, "DD-PBE0": 1.6, "HISS": 1.4, "HSE06, relaxed": 1.6}, "range_in_decades": 0.3}, "400 °C": {"prefactor_THz": 10.0, "log10_of_the_rate_per_second": {"r²SCAN": 4.0, "HSE06": 4.1, "DD-PBE0": 4.2, "HISS": 4.0, "HSE06, relaxed": 4.1}, "range_in_decades": 0.2}}}], "barriers_of_the_other_hops_that_were_found,_in_r²SCAN_at_the_lower_cutoff_eV": [1.26, 1.68, 1.77, 2.23, 2.46], "notes": ["r²SCAN's search also met a minimum 0.25 eV under the start, with the defect 4.8 Å away and 3 of the atoms moved by over 0.5 Å."]}], "note_on_the_runs": "A run of rough relaxations has up to four, with the time of all and the steps of the longest.", "run_times": ["rough r²SCAN relaxations of a search, in our DFT code, 6 runs (169 atoms): 122 to 1,276 s each on 4 vCPUs (AMD EPYC, Intel Xeon).", "rough r²SCAN bands, with their saddles and descents, in our DFT code, 23 runs (169 atoms): 277 to 5,935 s each on 4 vCPUs (AMD EPYC, AMD EPYC 9755, Intel Xeon).", "r²SCAN saddle search and single point, in our DFT code, 2 runs (169 atoms): 255 to 340 s each on 8 vCPUs (AMD EPYC, AMD EPYC 9755).", "single points in HSE06, DD-PBE0, HISS, with the search for lower states, in our DFT code, 4 runs (169 atoms): 39 to 59 s each on one H100.", "HSE06 saddle search and single point, in our DFT code, 2 runs (169 atoms): 34 to 48 s each on one H100.", "r²SCAN relaxation and single point, in our DFT code, 2 runs (169 atoms): 219 to 224 s each on 8 vCPUs (AMD EPYC, AMD EPYC 9755).", "HSE06 relaxation and single point, in our DFT code, 2 runs (169 atoms): 22 to 23 s each on one H100.", "the whole cell's rough r²SCAN force constants, by finite differences, in our DFT code, 3 runs (169 atoms): 209 to 225 s each on one H100."]}